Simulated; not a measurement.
{"property": "energy of slip along a plane", "host": "SiC", "host_structure": "4H", "slip": "slip by 1/3[-1 1 0 0] on (0 0 0 1), in the glide set", "condition": "+2% of biaxial strain", "series": ["The slip by 1/3[-1 1 0 0] on (0 0 0 1), in the glide set in 4H-SiC, by biaxial strain"], "definition": "It's the generalised stacking-fault energy: the excess over the perfect crystal, for each unit of area, as the crystal above a plane slips on that below. Its highest value is the unstable fault energy, and isn't a dislocation's Peierls barrier. On the straight path the atoms and the cell relax only along the normal. No atom relaxes along the vector, and the plane keeps its smallest cell, so a lower route may exist. Where the plane has unlike gaps between its layers of atoms, the curve is for one of them, which the structure shows. The strain lies in the fault's plane, and the crystal is free along the normal.", "method": "r²SCAN, with plane waves and PAW, in a leaning periodic cell of 16 atoms with no vacuum, and one slip plane in its 20 Å. The learned potential PET-MAD mapped 77 shifts, up to 0.6 Å to either side of the straight path, in the unstrained neutral crystal. It found no route over 4% lower, and r²SCAN's top fell by under 2% when it was shaken and freed sideways. The plane waves faded out smoothly about a cutoff of 390 eV, with Gaussian smearing of 0.05 eV, and energies are taken to zero width. It was relaxed on 9×9×1 k-points, and its energy is on 15×15×1. The DFT code's search for lower electronic states ran on each final structure, and included magnetic ones. HSE06, PBEsol and LDA repeated the highest points and the end as single points on r²SCAN's structures, at 390, 390 and 390 eV. The structures were scaled by 1.000 for PBEsol and 0.994 for LDA, which brings the pure host to that functional's own volume. HSE06 took the coarser mesh, and its energies add r²SCAN's change from that to the finer one. There is no spin–orbit coupling, and no vibration or temperature. Neighbours are listed out to 2.30 Å, or to 1.22 times the nearest one's distance if that is more.", "known_errors": "The energy of slip hasn't been checked against measurements. Cells half as long again moved six curves' tops by 0.3% on average. A search on a wider grid, with about four times the points, found no lower unbroken path for any of 20 curves drawn at random. The effect of strain or of carriers hasn't been checked against measurements.", "geometry_r2SCAN": {"vector_in_the_printed_cells_ang": [0.0, -1.812, 0.0], "its_length_ang": 1.812, "gap_between_the_atomic_planes_ang": 0.611}, "straight_path": {"highest_energy_mJ_per_m2": {"r2SCAN": 2782, "HSE06": 2849, "PBEsol": 2688, "LDA": 2771}, "its_share_of_the_vector": 0.5, "steepest_slope_r2SCAN_GPa": 48.88, "curve_r2SCAN": {"share_of_the_vector": [0.1, 0.2, 0.3, 0.4, 0.5, 0.6, 0.7, 0.8, 0.9, 1.0], "energy_mJ_per_m2": [399, 1230, 2047, 2596, 2782, 2582, 2029, 1222, 406], "restoring_stress_GPa": [38.8, 48.73, 39.13, 20.73, -0.44, -21.27, -38.96, -47.94, -37.98, -0.01], "expansion_along_the_normal_ang": [0.01, 0.04, 0.08, 0.1, 0.11, 0.1, 0.08, 0.04, 0.02, 0.0], "gap_on_the_mesh_eV": [2.38, 1.55, 0.91, 0.58, 0.49, 0.61, 0.91, 1.43, 2.12, 2.49], "shortest_distance_across_the_plane_ang": ["C–Si 1.84", "C–Si 1.80", "C–Si 1.77", "C–Si 1.76", "C–Si 1.76", "C–Si 1.76", "C–Si 1.77", "C–Si 1.80", "C–Si 1.84", "C–Si 1.92"]}, "at_the_highest_point_r2SCAN": {"on_the_coarser_mesh_mJ_per_m2": 2782, "nearest_inequivalent_atoms": [{"element": "C", "height_ang": -2.87, "neighbours_ang": "1 Si at 1.885, 3 Si at 1.916", "bader_charge_e": -2.85}, {"element": "Si", "height_ang": -2.25, "neighbours_ang": "1 C at 1.859, 3 C at 1.916", "bader_charge_e": 2.87}, {"element": "C", "height_ang": -0.39, "neighbours_ang": "2 Si at 1.757, 1 Si at 1.859", "bader_charge_e": -2.8}, {"element": "Si", "height_ang": 0.39, "neighbours_ang": "2 C at 1.757, 1 C at 1.868", "bader_charge_e": 2.79}, {"element": "C", "height_ang": 2.26, "neighbours_ang": "1 Si at 1.868, 3 Si at 1.914", "bader_charge_e": -2.88}, {"element": "Si", "height_ang": 2.88, "neighbours_ang": "1 C at 1.892, 3 C at 1.914", "bader_charge_e": 2.86}], "cell_ang": [[3.139, 0.0, 0.0], [1.57, 2.719, 0.0], [0.0, -0.906, 20.194]], "atoms_ang": ["Si 3.139 0.000 0.302", "C 3.139 0.000 2.187", "Si 1.570 0.906 2.814", "C 1.570 0.906 4.705", "Si 3.139 0.000 5.325", "C 3.139 0.000 7.210", "Si 3.139 1.812 7.830", "C 3.139 1.812 9.689", "Si 1.570 1.812 10.479", "C 1.570 1.812 12.347", "Si 1.570 0.000 12.963", "C 1.570 0.000 14.855", "Si 1.570 1.812 15.474", "C 1.570 1.812 17.359", "Si 3.139 0.906 17.986", "C 3.139 0.906 19.878"]}}, "perfect_crystal_r2SCAN": {"space_group": "P6_3mc (186)", "unstrained_cell_to_which_the_indices_refer": {"a_ang": 3.078, "b_ang": 3.078, "c_ang": 10.076, "alpha": 90.0, "beta": 90.0, "gamma": 120.0}, "bulk_modulus_at_fixed_shape_and_sites_GPa": 227, "unstrained_gap_eV": 2.61, "stress_xx_yy_zz_GPa_tension_positive": [11.4, 11.4, 0.0], "atoms": [{"element": "Si", "neighbours_ang": "1 C at 1.892, 3 C at 1.913", "bader_charge_e": 2.86}, {"element": "C", "neighbours_ang": "1 Si at 1.892, 3 Si at 1.916", "bader_charge_e": -2.85}, {"element": "Si", "neighbours_ang": "1 C at 1.899, 3 C at 1.916", "bader_charge_e": 2.84}]}, "run_times": ["r²SCAN relaxation of the perfect crystal, in the DFT code (8 atoms): 12 s on 8 vCPUs (AMD EPYC).", "a search of paths of slip on the learned potential PET-MAD (16 atoms): 25 s on 16 vCPUs (Intel Xeon).", "r²SCAN single points of the perfect crystal, in the DFT code (8 atoms): 12 s on 8 vCPUs (AMD EPYC).", "r²SCAN relaxations and single points along a slip, in the DFT code, 2 runs (16 atoms): 23 to 122 s each on 16 vCPUs (AMD EPYC).", "HSE06 single points on r²SCAN's structures, in the DFT code (16 atoms): 12 s on one H200.", "PBEsol search for the perfect crystal's volume, in the DFT code (8 atoms): 4 s on 8 vCPUs (AMD EPYC).", "PBEsol single points on r²SCAN's structures, in the DFT code (16 atoms): 14 s on 16 vCPUs (AMD EPYC).", "LDA search for the perfect crystal's volume, in the DFT code (8 atoms): 5 s on 8 vCPUs (AMD EPYC).", "LDA single points on r²SCAN's structures, in the DFT code (16 atoms): 16 s on 16 vCPUs (AMD EPYC)."]}